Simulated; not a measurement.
{"series": "Slip in AlB2-type ZrB2", "what_changes": "the fault or slip", "about": "These values are gathered from the members' own records, and the series may have further members that aren't given here. A pair of members is compared in the methods that have both. The methods disagree on it if two put it in opposite orders, each by more than any stated margin, and it's otherwise too close to tell if one is within that margin. Signs are counted likewise. A percentage is null where the mean size is within the margin. Agreement between methods doesn't show that they're right.", "quantities": [{"quantity": "the highest energy on the straight path, in mJ/m²", "methods_and_checks": ["r²SCAN relaxed a member in the DFT code, with plane waves and PAW, and any other functional is a single point on that structure, scaled to its own volume but for HSE06 and TASK. The energy of slip hasn't been checked against measurements."], "members": [{"member": "slip by 1/3[1 1 -2 -3] on (0 1 -1 1)", "r2SCAN": 4387.0, "PBEsol": 4474.0, "RPBE": 4107.0, "LDA": 4625.0}, {"member": "slip by 1/3[1 1 -2 0] on (0 0 0 1)", "r2SCAN": 3431.0, "PBEsol": 3585.0, "RPBE": 3239.0, "LDA": 3666.0}, {"member": "slip by 1/3[2 -1 -1 0] on (0 1 -1 1)", "r2SCAN": 4112.0, "PBEsol": 4322.0, "RPBE": 3890.0, "LDA": 4441.0}, {"member": "slip by [0 0 0 1] on (1 1 -2 0)", "r2SCAN": 3364.0, "PBEsol": 3644.0, "RPBE": 3210.0, "LDA": 3734.0}], "agreement": {"margin": 5.0, "all methods": {"on_each_member's_sign": {"agree": 4, "disagree": 0}, "on_each_pair's_order": {"agree": 5, "disagree": 1}}, "PBEsol against r2SCAN": {"on_each_member's_sign": {"agree": 4, "disagree": 0}, "on_each_pair's_order": {"agree": 5, "disagree": 1}, "mean_difference": 183.0, "mean_absolute_difference_as_percent_of_the_mean_size": 4.8, "mean_absolute_difference_in_changes_between_members_as_percent_of_their_mean_size": 16.9}, "RPBE against r2SCAN": {"on_each_member's_sign": {"agree": 4, "disagree": 0}, "on_each_pair's_order": {"agree": 6, "disagree": 0}, "mean_difference": -212.0, "mean_absolute_difference_as_percent_of_the_mean_size": 5.5, "mean_absolute_difference_in_changes_between_members_as_percent_of_their_mean_size": 10.9}, "LDA against r2SCAN": {"on_each_member's_sign": {"agree": 4, "disagree": 0}, "on_each_pair's_order": {"agree": 5, "disagree": 1}, "mean_difference": 293.0, "mean_absolute_difference_as_percent_of_the_mean_size": 7.7, "mean_absolute_difference_in_changes_between_members_as_percent_of_their_mean_size": 13.2}}}, {"quantity": "the highest energy on the path that relaxes sideways, in mJ/m²", "methods_and_checks": ["r²SCAN relaxed a member in the DFT code, with plane waves and PAW, and any other functional is a single point on that structure, scaled to its own volume but for HSE06 and TASK. The energy of slip hasn't been checked against measurements."], "members": [{"member": "slip by 1/3[1 1 -2 0] on (0 0 0 1)", "r2SCAN": 2971.0, "PBEsol": 3123.0, "RPBE": 2821.0, "LDA": 3192.0}, {"member": "slip by 1/3[2 -1 -1 0] on (0 1 -1 1)", "r2SCAN": 2960.0, "PBEsol": 3198.0, "RPBE": 2834.0, "LDA": 3281.0}, {"member": "slip by [0 0 0 1] on (1 1 -2 0)", "r2SCAN": 3279.0, "PBEsol": 3576.0, "RPBE": 3133.0, "LDA": 3661.0}], "agreement": {"margin": 5.0, "all methods": {"on_each_member's_sign": {"agree": 3, "disagree": 0}, "on_each_pair's_order": {"agree": 2, "disagree": 1}}, "PBEsol against r2SCAN": {"on_each_member's_sign": {"agree": 3, "disagree": 0}, "on_each_pair's_order": {"agree": 2, "disagree": 1}, "mean_difference": 229.0, "mean_absolute_difference_as_percent_of_the_mean_size": 7.5, "mean_absolute_difference_in_changes_between_members_as_percent_of_their_mean_size": 45.5}, "RPBE against r2SCAN": {"on_each_member's_sign": {"agree": 3, "disagree": 0}, "on_each_pair's_order": {"agree": 2, "disagree": 1}, "mean_difference": -141.0, "mean_absolute_difference_as_percent_of_the_mean_size": 4.6, "mean_absolute_difference_in_changes_between_members_as_percent_of_their_mean_size": 7.5}, "LDA against r2SCAN": {"on_each_member's_sign": {"agree": 3, "disagree": 0}, "on_each_pair's_order": {"agree": 2, "disagree": 1}, "mean_difference": 308.0, "mean_absolute_difference_as_percent_of_the_mean_size": 10.0, "mean_absolute_difference_in_changes_between_members_as_percent_of_their_mean_size": 50.5}}}]}